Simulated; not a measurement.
{"formula": "Au3AsS3", "space_group": "R3c", "property": "effective masses", "method": {"name": "r²SCAN without spin–orbit coupling or phonons, as the bare bands' conductivity masses, averaged over each edge's carriers at 300 K", "program": "The DFT code and BoltzTraP2 26.3.1", "known_error": "In our tests against HSE06 with spin–orbit coupling, r²SCAN's mean masses were 8% off for the electrons of 12 semiconductors and 13% off for the holes of nine, which were mostly too light."}, "notes": ["A carrier's mass is the harmonic mean over directions.", "The distance to the next band is the least at one k-point, among the states within 0.1 eV of the edge.", "A density-of-states mass gives the effective density of states at 300 K, and can lie under the conductivity mass where a band isn't parabolic.", "Spin–orbit coupling on its heavy atoms can change the masses markedly.", "Coordinates of k are in the reciprocal axes of the conventional cell.", "The remaining notes are on the crystal's structure and ground state.", "The gap in r²SCAN is typically 20 to 30% too narrow, by our tests."], "caution": "The crystal's structure or ground state is in some doubt; see the notes after the results.", "structure": {"cell": {"a": 10.879, "c": 9.099}, "sites": [["Au", "18b", 0.0421, 0.4485, 0], ["As", "6a", 0, 0, 0.1219], ["S", "18b", 0.2104, 0.0899, 0.4914]], "relaxed_in": "r²SCAN", "starting_structure": "a guess, made by putting other elements into another crystal's structure, and relaxing or resizing it with learned potentials"}, "values": {"electron_mass_mₑ": 0.41, "electron_masses_by_direction_mₑ": {"in the ab plane": 0.46, "along c": 0.34}, "electron_density_of_states_mass_mₑ": 0.68, "effective_density_of_conduction_states_at_300_K_per_cm3": 1.4e+19, "conduction_bottom_at": "near k = (0, 0, 0.52)", "distance_to_the_next_conduction_band_eV": 0.47, "hole_mass_mₑ": 1.4, "hole_masses_by_direction_mₑ": {"in the ab plane": 1.4, "along c": 1.4}, "hole_density_of_states_mass_mₑ": 1.2, "effective_density_of_valence_states_at_300_K_per_cm3": 3.5e+19, "valence_top_at": "Γ", "distance_to_the_next_valence_band_eV": 0.24}, "ground_state": {"method": "r²SCAN", "program": "dft", "energy_above_hull_meV_per_atom": 25, "magnetic_order": "none"}, "notes_on_the_results": {"notes": ["The remaining notes are on the crystal's structure and ground state.", "Learned potentials relaxed some other structures of this formula and put them higher, and DFT didn't calculate them, so one may still be lower."]}, "run_times": {"this_property": ["r²SCAN single point with band energies, 2 runs (14 atoms, 54 k-points): 12 s (bands at 1 k-point) and 21 s (bands at 29 k-points) on 4 vCPUs (AMD EPYC).", "r²SCAN single point with band energies, 5 runs (14 atoms, 54 k-points): from 21 s (bands at 138 k-points) to 41 s (bands at 320 k-points) on 16 vCPUs (AMD EPYC), summing to 2.5 min.", "BoltzTraP2, band interpolation and Boltzmann transport (14 atoms, 6 bands, 532 irreducible k-points): 12 s on 4 vCPUs (AMD EPYC).", "Together these used 43 vCPU-minutes."]}}